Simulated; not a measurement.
{"formula": "La2Pt4In5", "space_group": "Fmmm", "property": "orbital make-up of the electronic states", "method": {"name": "r²SCAN, with Löwdin's projections of the states", "program": "our DFT code", "known_error": "In our tests on 61 crystals, our DFT code and VASP agreed within 0.05 eV on a centre and 1 point on a share nine times in ten, but another choice of orbitals often changes a share by 10 to 60% of itself, and typically moves a centre by 0.1 eV, or by 0.3 for an early metal's d and 0.7 for a metal's p."}, "notes": ["Our DFT code projects the states on free atoms' orbitals, made orthogonal by Löwdin's method, and our own script averages over energy, so counts and shares are approximate.", "A shell's centre is the mean energy of the middle 80% of its filled states, over all its element's atoms, and its marks are the means around their 10% and 90% points. Its count includes its share of the bonds, so a formally empty shell has one too.", "Energies are from the Fermi level, and states are counted down to −12 eV, or −17 for La 5d, In 5s and In 5p. A shell may have gaps between its marks, so its centre is a mean and needn't be a level. Weight in a distant band can pull a mark far out, and the centre too.", "Densities of states are of both spins, and are converged to about 5%, except beside narrow peaks and in dips. Those at the Fermi level are averaged over about 0.1 eV, so beside a steep edge they take in its tail.", "The rest of the states lies in shells that aren't named, such as most elements' outer s, or in no orbital, as between the atoms. Most metals' empty p shells aren't projected on, so their neighbours' counts and shares take in part of that weight.", "The d shell of La is wide enough to take in part of the neighbours' states, so its weight in the filled states and at the Fermi level can be too high.", "The f shell of La is empty in the free atom, so its count is mixed in from other states, and its weight in the filled states and at the Fermi level depends much on the projection.", "These states are calculated without spin–orbit coupling, which would split In 5p and Pt 5d."], "values": {"filled_shells": {"La 5d": {"electrons_per_atom": 2.0, "centre_eV": -2.34, "lower_mark_eV": -6.0, "upper_mark_eV": -0.3}, "La 4f": {"electrons_per_atom": 0.2, "centre_eV": -1.8, "lower_mark_eV": -4.2, "upper_mark_eV": -0.2}, "Pt 5d": {"electrons_per_atom": 9.0, "centre_eV": -3.09, "lower_mark_eV": -4.5, "upper_mark_eV": -1.7}, "In 5s": {"electrons_per_atom": 1.0, "centre_eV": -6.32, "lower_mark_eV": -9.0, "upper_mark_eV": -1.9}, "In 5p": {"electrons_per_atom": 2.2, "centre_eV": -3.34, "lower_mark_eV": -7.3, "upper_mark_eV": -0.5}}, "states_at_the_fermi_level_per_eV_per_atom": 0.34, "mean_states_per_eV_per_atom_in_ranges_from_the_fermi_level": {"−1.5 to 0 eV": 0.49, "−0.3 to 0 eV": 0.42, "0 to 0.3 eV": 0.34, "0 to 1.5 eV": 0.43}, "shares_at_the_fermi_level_percent": {"In 5p": 38, "La 5d": 25, "Pt 5d": 20, "In 5s": 5, "La 4f": 4, "the rest": 9}, "states_at_the_fermi_level_per_eV_per_atom_of_its_element": {"La 5d": 0.47, "La 4f": 0.076, "Pt 5d": 0.19, "In 5s": 0.034, "In 5p": 0.28}}, "structure": {"cell": {"a": 5.868, "b": 10.062, "c": 17.019}, "sites": [["La", "8i", 0, 0, 0.366], ["Pt", "16m", 0, 0.1464, 0.1327], ["In", "4a", 0, 0, 0], ["In", "8e", 0.25, 0.25, 0], ["In", "8f", 0.25, 0.25, 0.25]], "relaxed_in": "r²SCAN", "starting_structure": "a guess, made by putting other elements into a known structure and scaling its cell"}, "ground_state": {"method": "r²SCAN", "program": "our DFT code", "energy_above_hull_meV_per_atom": 141, "magnetic_order": "none"}, "notes_on_the_results": {"notes": ["Within 1.5 eV of the Fermi level the density of states, per eV and atom and averaged over about 0.1 eV, is highest (0.62) at +1.20 eV. Within 1.5 eV of the Fermi level it is lowest (0.33) at +0.10 eV."]}, "run_times": {"this_property": ["Our DFT code, r²SCAN single point with density of states (11 atoms, 7×7×7 k-mesh, 14×14×14 k-mesh for the density of states): 54 s on 16 vCPUs (AMD EPYC)."]}}